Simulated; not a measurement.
{"reaction": "WBr2Cl3 + HCl → WBrCl4 + HBr", "what": "Protolysis in the gas: the Cl of HCl takes the place of Br on W, and that leaves with its H.", "about": "One reaction of two uncharged molecules in the gas. The first is a precursor for atomic layer or chemical vapour deposition, a fragment of one or the product of its earlier exchanges, and the other a co-reactant, etchant, by-product or radical that it may meet. Such reactions run where doses overlap, and are only analogues of those on a surface. The reaction was listed by rule, so the same pair may react faster in another way, and its molecules may never have been made. Each is taken as a monomer, though some, such as BH3 and many of Al's, dimerise. Formulas show which atoms are joined, and no multiple bonds.", "method": {"program": "PySCF 2.15.1, in Gaussian basis sets with density fitting. Elements beyond Kr have scalar-relativistic core potentials, and lighter ones no relativity.", "search": "The learned potential OrbMol-v2 searched each molecule's shapes, conformers and spins. It sought the path from random guesses with the bonds half made, and by drawing the free molecules together, and followed each saddle down on both sides. Isomers of one complex are taken to interconvert freely.", "structures": "The lowest few forms of each molecule and the lowest path's saddles were relaxed in ωB97X-D3(BJ), in def2-TZVP with def2-SVP on C and H. So were that path's intermediates, and the reactants' complex and the deepest one where the potential binds them by over 34 kJ/mol, in one whole spin. That functional also gave the harmonic vibrations (by finite differences), the dipoles, the Mayer bond orders and the Hirshfeld charges, whose free atoms are spherical, spin-restricted Hartree–Fock ones.", "energies": "Single points on those structures in def2-TZVPD, with no counterpoise correction. ωB97M-V is the main method, and each molecule has the spin that is lowest in it. Open shells are unrestricted, and so is a singlet saddle, pair's complex or molecule with a partly filled d shell, where ωB97X-D3(BJ) finds that lower. Those states were tested for stability only in that functional, from which the others start. The d⁰ molecules of Cr, Ru and Os were tested too, unless a doubt says otherwise, but are taken as open shells only where all four functionals prefer that by 8 kJ/mol or more, since exact exchange favours it. Other singlet molecules are restricted and untested. r²SCAN has no exact exchange, and usually puts barriers too low. Spin–orbit coupling is left out, but for the levels of free O, OH and halogen atoms, which are from separate first-order PBE0 runs in our DFT code.", "CCSD(T)": "On restricted Hartree–Fock orbitals with a frozen core, in def2-TZVPP, plus MP2's change on going to def2-QZVPP. It isn't extrapolated to a complete basis. Transition metals' outer s and p shells, and the d shells of Ga to Br and In to I, are correlated in these valence bases with no counterpoise correction, which overbinds their saddles and complexes (by up to 26 kJ/mol, or 39%, in a few tests in MP2).", "thermal_terms": "Ideal gases at 1 bar, of rigid rotors with unscaled harmonic vibrations, each in one conformer. The entropy of modes under about 100 cm⁻¹ is damped by Grimme's formula. All the methods share these terms.", "rates": "Transition-state theory from the free reactants over each saddle, with Eckart's tunnelling. That is in series with their meeting, as hard spheres 5 Å across, and with the products' parting, by detailed balance with such a meeting (or for a single product, with its falling apart at kT/h). They're forward rates, in the limit of high pressure, with any complex in a steady state. An error of 10 kJ/mol changes one eightfold at 300 °C. The shared entropies' error can be tenfold too, and isn't in the spread."}, "known_errors": ["Against measurements on small molecules, ωB97M-V missed three of our five marks. Its reaction enthalpies are off by 7 kJ/mol on average (8%) in 27 cases with no transition metal, which passed, and by 20 (24%) in 14 with one, which missed. Its 16 rates of abstraction are off threefold on average, which passed. Its 12 other rates are off twentyfold, and their changes between like cases by 106%, which missed. The worst are its only two of transition metals: Ti(NMe2)4 with NH3 is ten million times too slow, for no known reason, and Fe(CO)4 with H2, which changes spin, 20,000 times too fast. Its 20 activation energies are off by 7 kJ/mol (42%), which missed. In that order CCSD(T), which lacks that Ti case, is off by 6%, 16%, elevenfold, eightfold and 21%. Four more cases have no calculated rate. Nearly all the rates are of silanes and germanes, and none is of Mo, W, Ru, Rh or Ir, nor of an exchange between centres, a silylation, an addition to an oxo or a transfer of O.", "In 47 random cases with a rate, most of them small, a separate search from other random starts gave one over ten times higher in 1 (2%), by 300,000 times, and over ten times lower in 2.", "DFT refines only the potential's lowest saddle for a stage, unless that fails. "], "molecules": {"WBr2Cl3": {"spin": "doublet", "reacting_bonds": ["W–Br 2.38 Å, order 1.21"], "charges_e": ["W +0.46"], "dipole_D": 0.6, "symmetry_number": 2}, "HCl": {"spin": "singlet", "reacting_bonds": ["H–Cl 1.28 Å, order 0.99"], "dipole_D": 1.26, "symmetry_number": 1}, "WBrCl4": {"spin": "doublet", "reacting_bonds": ["W–Cl 2.30 Å, order 1.11"], "charges_e": ["W +0.48"], "dipole_D": 0.28, "symmetry_number": 2}, "HBr": {"spin": "singlet", "reacting_bonds": ["H–Br 1.42 Å, order 0.99"], "dipole_D": 0.95, "symmetry_number": 1}}, "reaction_enthalpy_at_298_K_kJ_mol": {"ωB97M-V": 0.9, "PW6B95-D3(BJ)": 3.6, "PBE0-D3(BJ)": 3.4, "r²SCAN-D4": 0.3, "CCSD(T)": 5.7, "range": "5.4 kJ/mol, of values near zero", "signs": "too near zero to tell"}, "of_which_zero_point_kJ_mol": -0.8, "reaction_entropy_at_298_K_J_mol_K": 3.1, "ωB97M-V_reaction_free_energy_at_1_bar_kJ_mol": {"100 °C": -0.3, "200 °C": -0.6, "300 °C": -0.9, "400 °C": -1.2}, "paths": [{"whole_spin": "doublet", "tries": 216, "path": "The lowest found. A lower one may exist.", "stages": [{"saddle_between": "the reactants' complex and the products' complex, by descents in DFT", "imaginary_mode_cm-1": "574i", "enthalpy_over_the_free_reactants_at_298_K_kJ_mol": {"ωB97M-V": 13.3, "PW6B95-D3(BJ)": 8.3, "PBE0-D3(BJ)": 0.2, "r²SCAN-D4": -3.9, "CCSD(T)": 11.8, "range": "17.2 kJ/mol, of values near zero", "signs": "differ"}, "of_which_zero_point_kJ_mol": -2.9, "entropy_at_298_K_J_mol_K": -151.6, "parting": ["W–Br 2.69 Å, order 0.55", "H–Cl 1.63 Å, order 0.39"], "forming": ["W–Cl 2.49 Å, order 0.64", "H–Br 1.65 Å, order 0.53"], "charge_on_the_first_reactants_atoms_e": 0.02, "spin_on_them": 0.97, "structure_Å": "W 0.00 0.00 0.00; Br 1.26 0.17 2.36; Br -1.37 0.22 -1.94; Cl 1.19 -1.75 -0.76; Cl -1.44 -1.28 1.17; Cl 1.54 1.53 -0.62; Cl -1.08 1.91 1.20; H 0.08 1.30 2.17"}]}], "rates": {"°C": [100, 200, 300, 400], "log10_rate_constant_cm3_per_molecule_and_s": {"ωB97M-V": [-16.1, -15.5, -15.1, -14.8], "PW6B95-D3(BJ)": [-15.4, -15.0, -14.7, -14.4], "PBE0-D3(BJ)": [-14.3, -14.1, -14.0, -13.8], "r²SCAN-D4": [-13.8, -13.7, -13.6, -13.5], "CCSD(T)": [-15.9, -15.4, -15.0, -14.7], "range": [2.3, 1.8, 1.5, 1.3]}, "ωB97M-V_log10_chance_per_collision": [-6.7, -6.2, -5.8, -5.5], "ωB97M-V_limited_at_300_°C_by": "a saddle", "ωB97M-V_tunnelling_factor_at_the_highest_saddle": [1.3, 1.2, 1.1, 1.1]}, "doubts": ["An open 5d shell has strong spin–orbit coupling, which is left out, and can move these energies by tens of kJ/mol."], "run_times": ["search over shapes, conformers and spins, with the learned potential OrbMol-v2, 4 runs (2 to 6 atoms): 10 to 20 s each on 4 vCPUs (AMD EPYC, Intel Xeon).", "ωB97X-D3(BJ) relaxations and vibrations, and single points in four functionals, in PySCF, 2 runs (6 atoms): 5,535 to 10,780 s each on 16 vCPUs (AMD EPYC).", "ωB97X-D3(BJ) relaxations and vibrations, and single points in four functionals, in PySCF, 2 runs (2 atoms): 8 to 10 s each on 4 vCPUs (AMD EPYC).", "search for a reaction's path, with the learned potential OrbMol-v2, 2 runs (8 atoms): 113 to 298 s each on 16 vCPUs (AMD EPYC).", "ωB97X-D3(BJ) saddle search and vibrations, and single points in four functionals, in PySCF (8 atoms): 6,507 s on 8 vCPUs (AMD EPYC).", "CCSD(T) in a triple-zeta basis, and MP2 in that and a quadruple-zeta one, in PySCF, 2 runs (6 to 8 atoms): 11,136 to 17,737 s each on 32 vCPUs (AMD EPYC).", "CCSD(T) in a triple-zeta basis, and MP2 in that and a quadruple-zeta one, in PySCF, 2 runs (2 atoms): 4 to 6 s each on 4 vCPUs (AMD EPYC).", "CCSD(T) in a triple-zeta basis, and MP2 in that and a quadruple-zeta one, in PySCF (6 atoms): 5,891 s on 16 vCPUs (AMD EPYC)."]}